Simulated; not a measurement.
{"series": "The 180° wall on (10-10), the zigzag inversion boundary IDB*, in bulk CuI that is strained across its polar axis", "what_changes": "the biaxial strain", "about": "These values are gathered from the members' own records, and the series may have further members that aren't given here. A pair of members is compared in the methods that have both. The methods disagree on it if two put it in opposite orders, each by more than any stated margin, and it's otherwise too close to tell if one is within that margin. Signs are counted likewise. A percentage is null where the mean size is within the margin. Agreement between methods doesn't show that they're right.", "quantities": [{"quantity": "the wall's energy, in mJ/m²", "methods_and_checks": ["Plane-wave PAW DFT at 0 K in the DFT code. r²SCAN+rVV10, r²SCAN and PBEsol each have their own structures, and the LDA and HSE06 are single points on the first's, scaled to their own lattices. No directly measured wall energy was found to check these against."], "members": [{"member": "−3%", "note": "The values are those of the plain join, though the search found a lower structure in at least one functional.", "r²SCAN+rVV10": 12.4, "r²SCAN": 21.2, "PBEsol": 14.8, "LDA": 15.9, "HSE06": 63.5}, {"member": "0%", "note": "The values are those of the plain join, though the search found a lower structure in at least one functional.", "r²SCAN+rVV10": 29.8, "r²SCAN": 36.1, "PBEsol": 34.2, "LDA": 39.1, "HSE06": 72.4}, {"member": "+3%", "note": "The functionals' separate relaxations may have ended in unlike forms of the wall, so part of their spread may come from the search. The values are those of the plain join, though the search found a lower structure in at least one functional.", "r²SCAN+rVV10": 39.4, "r²SCAN": 47.7, "PBEsol": 43.6, "LDA": 51.7, "HSE06": 72.3}], "agreement": {"margin": 2.0, "all methods": {"on_each_member's_sign": {"agree": 3, "disagree": 0}, "on_each_pair's_order": {"agree": 2, "disagree": 0, "too_close_to_tell": 1}}, "r²SCAN against r²SCAN+rVV10": {"on_each_member's_sign": {"agree": 3, "disagree": 0}, "on_each_pair's_order": {"agree": 3, "disagree": 0}, "mean_difference": 7.8, "mean_absolute_difference_as_percent_of_the_mean_size": 28.7, "mean_absolute_difference_in_changes_between_members_as_percent_of_their_mean_size": 9.3}, "PBEsol against r²SCAN+rVV10": {"on_each_member's_sign": {"agree": 3, "disagree": 0}, "on_each_pair's_order": {"agree": 3, "disagree": 0}, "mean_difference": 3.67, "mean_absolute_difference_as_percent_of_the_mean_size": 13.5, "mean_absolute_difference_in_changes_between_members_as_percent_of_their_mean_size": 7.4}, "LDA against r²SCAN+rVV10": {"on_each_member's_sign": {"agree": 3, "disagree": 0}, "on_each_pair's_order": {"agree": 3, "disagree": 0}, "mean_difference": 8.37, "mean_absolute_difference_as_percent_of_the_mean_size": 30.8, "mean_absolute_difference_in_changes_between_members_as_percent_of_their_mean_size": 32.6}, "HSE06 against r²SCAN+rVV10": {"on_each_member's_sign": {"agree": 3, "disagree": 0}, "on_each_pair's_order": {"agree": 2, "disagree": 0, "too_close_to_tell": 1}, "mean_difference": 42.2, "mean_absolute_difference_as_percent_of_the_mean_size": 155.1, "mean_absolute_difference_in_changes_between_members_as_percent_of_their_mean_size": 67.4}}}, {"quantity": "the barrier to one step of the whole wall, in mJ/m²", "methods_and_checks": ["Plane-wave PAW DFT at 0 K in the DFT code. r²SCAN+rVV10, r²SCAN and PBEsol each have their own structures, and the LDA and HSE06 are single points on the first's, scaled to their own lattices. These barriers are for a periodic cell, and none has been checked against a measurement. In AlN eight defects' effects on one changed by 100% of their mean size, on average, in a cell of twice the area."], "members": [{"member": "−3%", "note": "The values are those of the plain join, though the search found a lower structure in at least one functional. In r²SCAN+rVV10: The band passes a form that lies at least 145 meV below both its ends (36% of its height), which the values leave out. With so deep a dip, the band is given no barrier. In r²SCAN: The band passes a form that lies at least 100 meV below both its ends (30% of its height), which the values leave out. In PBEsol: The band passes a form that lies at least 157 meV below both its ends (37% of its height), which the values leave out. With so deep a dip, the band is given no barrier. A barrier is its band's top over that join, and the images can step over a well. ", "r²SCAN": 128.6}, {"member": "0%", "note": "The values are those of the plain join, though the search found a lower structure in at least one functional. In r²SCAN+rVV10: The band passes a form that lies at least 44 meV below both its ends (17% of its height), which the values leave out. In PBEsol: The band passes a form that lies at least 46 meV below both its ends (17% of its height), which the values leave out. A barrier is its band's top over that join, and the images can step over a well. ", "r²SCAN+rVV10": 115.8, "r²SCAN": 104.9, "PBEsol": 125.2, "LDA": 155.8, "HSE06": 95.1}, {"member": "+3%", "note": "The functionals' separate relaxations may have ended in unlike forms of the wall, so part of their spread may come from the search. The values are those of the plain join, though the search found a lower structure in at least one functional. A barrier is its band's top over that join, and the images can step over a well. ", "r²SCAN+rVV10": 97.4, "r²SCAN": 74.4, "PBEsol": 106.6, "LDA": 131.6, "HSE06": 81.2}], "agreement": {"margin": 2.0, "all methods": {"on_each_member's_sign": {"agree": 2, "disagree": 0}, "on_each_pair's_order": {"agree": 1, "disagree": 0}}, "r²SCAN+rVV10 against r²SCAN": {"on_each_member's_sign": {"agree": 2, "disagree": 0}, "on_each_pair's_order": {"agree": 1, "disagree": 0}, "mean_difference": 16.9, "mean_absolute_difference_as_percent_of_the_mean_size": 18.9, "mean_absolute_difference_in_changes_between_members_as_percent_of_their_mean_size": 39.7}, "PBEsol against r²SCAN": {"on_each_member's_sign": {"agree": 2, "disagree": 0}, "on_each_pair's_order": {"agree": 1, "disagree": 0}, "mean_difference": 26.2, "mean_absolute_difference_as_percent_of_the_mean_size": 29.3, "mean_absolute_difference_in_changes_between_members_as_percent_of_their_mean_size": 39.0}, "LDA against r²SCAN": {"on_each_member's_sign": {"agree": 2, "disagree": 0}, "on_each_pair's_order": {"agree": 1, "disagree": 0}, "mean_difference": 54.0, "mean_absolute_difference_as_percent_of_the_mean_size": 60.3, "mean_absolute_difference_in_changes_between_members_as_percent_of_their_mean_size": 20.7}, "HSE06 against r²SCAN": {"on_each_member's_sign": {"agree": 2, "disagree": 0}, "on_each_pair's_order": {"agree": 1, "disagree": 0}, "mean_difference": -1.5, "mean_absolute_difference_as_percent_of_the_mean_size": 9.3, "mean_absolute_difference_in_changes_between_members_as_percent_of_their_mean_size": 54.4}}}]}